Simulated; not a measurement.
{"subject": "Diffusion of H along the coincidence interface of Ir(111) with Ta-terminated WC-type TaN(0001)", "series": ["Solutes and the host's own atoms diffusing along the coincidence interface of Ir(111) with Ta-terminated WC-type TaN(0001), in which the moving element changes", "Diffusion of H along interfaces of Ir (fcc), in which the liner or cap changes"], "method": "Plane-wave PAW r²SCAN, at a cutoff of 570 eV, with no spin–orbit coupling, zero-point energy, tunnelling or entropy. The periodic cell has 187 sites and one defect, 10.9 Å from its images. Its size is fixed, as are the atoms at its second interface, 13.4 Å away through the Ir and 10.9 Å on the other side. The perfect crystal's cell has 108 sites, and meshes that are about as dense. A learned potential proposed the defect's forms and the hops between them, some of several atoms at once, from 4.5 Å into the Ir, where heights are negative, to 1.0 Å beyond the interface. The guest wasn't tried on the sites of the TaN or inside that, where it may lie lower. An optimiser of ours then relaxed on r²SCAN's forces the forms that might be lowest, and the forms and saddles of the lowest routes, aiming at 0.03 eV/Å, on 4 k-points and with a Gaussian smearing of 0.25 eV. Those runs had no spin. Hops in which atoms pass from site to site in a ring round the cell were left out. Each relaxed hop was traced from end to end, in steps that move no atom by more than about 0.7 Å, so a short one may have no points but its ends and its top. No frequencies were calculated. Each energy is a single point on 25 k-points, with a search for lower electronic states, extrapolated from a smearing of 0.15 eV. There the program solves a few k-points and interpolates to the rest, and the search's trials take a coarser mesh. The other methods are such single points on r²SCAN's deciding structures, on 25 k-points, scaled to their own volume of Ir: PBEsol (480 eV, lengths × 0.9959) and RPBE (480 eV, lengths × 1.011). Lengths, charges and moments are r²SCAN's. A route is a chain of hops that carries H on without end, at least partly along the named direction, and its migration barrier is its highest point over that defect's lowest form. Each activation energy counts from the lowest state in its own cell, so where the interface binds the mover it can have a higher one than the crystal and still carry more. An activation energy adds the cost of forming that defect from the lowest state of H in the same cell, with the host's atoms taken from or given to the perfect crystal. H was made to travel only as an interstitial.", "known_errors": "In random cases without a gap, a second search, twice as hard and on another potential, changed the easiest direction's value by 0.03 eV on average (2% of the mean value), and by over 0.1 eV in 4 of 32, and the other direction's by 0.02 eV on average (1% of the mean value), and by over 0.1 eV in 3 of 32. In tests, mostly of metals' grain boundaries, a new search in a cell of about twice the area changed the easiest direction's value by 0.15 eV on average (8% of the mean value), and by over 0.1 eV in 7 of 12, and the other direction's by 0.13 eV on average (6% of the mean value), and by over 0.1 eV in 3 of 11. One ordered boundary or interface at 0 K isn't a real one, which is more disordered and has many routes.", "lab_check": "This sort missed its lab check, of activation energies along wires' interfaces. Differences between liners or caps were off by 0.39 eV, or 128% of their measured size. Real liners and caps are often amorphous, and ours are crystals.", "clean_interface": {"method": "r²SCAN", "surface_cells_of_wire_and_partner": [16, 13], "angle_between_their_shortest_lattice_vectors_deg": 13.9, "wire_strain_percent": 0, "partner_principal_strains_percent": [2.7, 2.7], "wire_thickness_A": 13.4, "partner_thickness_A": 10.9, "wire_atoms_in_a_full_layer": 16, "wire_atoms_added_at_the_interface": 0, "wires_outer_layers": [{"atoms": 16, "spacing_from_the_partners_first_layer_A": 2.27}], "pairs_across_the_interface": {"Ir-N": {"shortest_A": 3.61}, "Ir-Ta": {"shortest_A": 2.5, "within_3.73_A": {"pairs_per_nm2": 52.7, "mean_A": 3.01}}}, "work_of_separation_J_m2": 6.1, "work_of_parting_one_layer_within_the_wire_J_m2": 3.76, "found_by": "learned potentials' searches over translations and the number of the wire's atoms, with the lowest forms relaxed in r²SCAN. The orientation and termination were chosen, and the interface was kept sharp."}, "in_the_perfect_crystal": [{"defect": "H on a site", "searched": {"PET-MAD": {"starts": 5, "forms": 1}, "r²SCAN": {"forms": 1}}, "forms": [{"form": "A", "H": {"neighbours_A": {"Ir": [1.84, 1.84, 1.84]}, "next_atom_beyond_those_A": 2.98, "Voronoi_volume_A3": 12.5, "from_the_nearest_Ir_site_A": 1.27, "Bader_charge_e": -0.08}, "over_the_lowest_form_eV": {"r²SCAN": 0.0}}], "lowest_form_over_the_lowest_state_of_H_here_eV": {"r²SCAN": 0.68, "PBEsol": 0.99, "RPBE": 0.7}}, {"defect": "H as an interstitial", "searched": {"PET-MAD": {"starts": 23, "forms": 2, "paths": 8}, "r²SCAN": {"forms": 2, "paths": 1}}, "forms": [{"form": "A", "H": {"neighbours_A": {"Ir": [1.95, 1.96, 1.96, 1.98, 1.98, 1.98]}, "next_atom_beyond_those_A": 3.32, "Voronoi_volume_A3": 7.6, "Bader_charge_e": -0.02}, "over_the_lowest_form_eV": {"r²SCAN": 0.0}}, {"form": "B", "H": {"neighbours_A": {"Ir": [1.77, 1.77, 1.77, 1.77]}, "next_atom_beyond_those_A": 3.19, "Voronoi_volume_A3": 8.7, "Bader_charge_e": -0.19}, "over_the_lowest_form_eV": {"r²SCAN": 0.16}}], "lowest_form_over_the_lowest_state_of_H_here_eV": {"r²SCAN": 0.0, "PBEsol": 0.0, "RPBE": 0.0}, "main_hops": [{"hop": 1, "between_forms": ["A", "B"], "atoms_that_move_A": [["H", 1.65]], "H_at_the_top": {"neighbours_A": {"Ir": [1.69, 1.7, 1.7]}, "next_atom_beyond_those_A": 2.22, "Voronoi_volume_A3": 8.5, "Bader_charge_e": -0.14}, "top_over_its_two_ends_eV": {"r²SCAN": [0.3, 0.14]}, "top_over_the_lowest_form_eV": {"r²SCAN": 0.3}}], "lowest_route_in_any_direction": {"hops_in_a_repeat": 2, "repeat_A": 2.72, "highest_hop": 1, "migration_barrier_eV": {"r²SCAN": 0.3, "PBEsol": 0.43, "RPBE": 0.31}}}], "at_the_interface": [{"defect": "H on a site", "searched": {"PET-MAD": {"starts": 28, "forms": 15}, "r²SCAN": {"forms": 4}}, "forms": [{"form": "A", "H": {"height_A": -1.03, "neighbours_A": {"Ir": [1.75, 1.82], "Ta": [2.15]}, "next_atom_beyond_those_A": 2.75, "Voronoi_volume_A3": 12.6, "from_the_nearest_Ir_site_A": 1.3, "Bader_charge_e": -0.2}, "over_the_lowest_form_eV": {"r²SCAN": 0.0}}, {"form": "B", "H": {"height_A": -1.57, "neighbours_A": {"Ir": [1.79, 1.87, 1.91]}, "next_atom_beyond_those_A": 2.82, "Voronoi_volume_A3": 12.4, "from_the_nearest_Ir_site_A": 1.29, "Bader_charge_e": -0.12}, "over_the_lowest_form_eV": {"r²SCAN": 0.08}}, {"form": "C", "H": {"height_A": -0.61, "neighbours_A": {"Ir": [1.78, 1.82], "Ta": [2.23, 2.34]}, "next_atom_beyond_those_A": 3.01, "Voronoi_volume_A3": 12.7, "from_the_nearest_Ir_site_A": 1.44, "Bader_charge_e": -0.23}, "over_the_lowest_form_eV": {"r²SCAN": 0.1}}], "lowest_form_over_the_lowest_state_of_H_here_eV": {"r²SCAN": 1.43, "PBEsol": 1.44, "RPBE": 1.33}}, {"defect": "H as an interstitial", "searched": {"PET-MAD": {"starts": 121, "forms": 45, "paths": 301}, "r²SCAN": {"forms": 11, "paths": 11, "further_tops_looked_at": 10}}, "forms": [{"form": "A", "H": {"height_A": 0.91, "neighbours_A": {"Ta": [1.89, 1.89, 1.89]}, "next_atom_beyond_those_A": 2.44, "Voronoi_volume_A3": 10.1, "Bader_charge_e": -0.56}, "over_the_lowest_form_eV": {"r²SCAN": 0.0}}, {"form": "B", "H": {"height_A": 0.96, "neighbours_A": {"Ta": [1.84, 1.85, 1.85]}, "next_atom_beyond_those_A": 2.38, "Voronoi_volume_A3": 9.4, "Bader_charge_e": -0.55}, "over_the_lowest_form_eV": {"r²SCAN": 0.26}}, {"form": "C", "H": {"height_A": 1.12, "neighbours_A": {"Ta": [1.8, 1.81, 1.81]}, "next_atom_beyond_those_A": 2.26, "Voronoi_volume_A3": 8.6, "Bader_charge_e": -0.53}, "over_the_lowest_form_eV": {"r²SCAN": 0.32}}, {"form": "D", "H": {"height_A": 0.8, "neighbours_A": {"Ta": [1.84, 1.85, 1.89]}, "next_atom_beyond_those_A": 2.24, "Voronoi_volume_A3": 9.6, "Bader_charge_e": -0.57}, "over_the_lowest_form_eV": {"r²SCAN": 0.5}}, {"form": "E", "H": {"height_A": 0.12, "neighbours_A": {"Ir": [1.81, 2.18], "Ta": [1.92, 2.08, 2.13]}, "next_atom_beyond_those_A": 2.52, "Voronoi_volume_A3": 9.4, "Bader_charge_e": -0.36}, "over_the_lowest_form_eV": {"r²SCAN": 0.72}}, {"form": "F", "H": {"height_A": 0.29, "neighbours_A": {"Ir": [1.69], "Ta": [1.92, 1.96, 2.03]}, "next_atom_beyond_those_A": 2.37, "Voronoi_volume_A3": 9.0, "Bader_charge_e": -0.43}, "over_the_lowest_form_eV": {"r²SCAN": 0.97}}, {"form": "G", "H": {"height_A": 0.27, "neighbours_A": {"Ir": [1.7], "Ta": [1.96, 1.97, 2.0]}, "next_atom_beyond_those_A": 2.37, "Voronoi_volume_A3": 9.1, "Bader_charge_e": -0.42}, "over_the_lowest_form_eV": {"r²SCAN": 0.98}}], "lowest_form_over_the_lowest_state_of_H_here_eV": {"r²SCAN": 0.0, "PBEsol": 0.0, "RPBE": 0.0}, "main_hops": [{"hop": 1, "between_forms": ["E", "D"], "atoms_that_move_A": [["H", 2.16]], "H_at_the_top": {"height_A": 0.12, "neighbours_A": {"Ir": [1.67], "Ta": [1.83, 1.87]}, "next_atom_beyond_those_A": 2.45, "Voronoi_volume_A3": 9.7, "Bader_charge_e": -0.42}, "top_over_its_two_ends_eV": {"r²SCAN": [0.38, 0.6]}, "top_over_the_lowest_form_eV": {"r²SCAN": 1.1}}, {"hop": 2, "between_forms": ["B", "F"], "atoms_that_move_A": [["H", 1.89]], "H_at_the_top": {"height_A": 0.3, "neighbours_A": {"Ir": [1.65], "Ta": [1.81, 1.83]}, "next_atom_beyond_those_A": 2.44, "Voronoi_volume_A3": 9.8, "Bader_charge_e": -0.47}, "top_over_its_two_ends_eV": {"r²SCAN": [0.86, 0.16]}, "top_over_the_lowest_form_eV": {"r²SCAN": 1.13}}, {"hop": 3, "between_forms": ["G", "D"], "atoms_that_move_A": [["H", 1.83]], "H_at_the_top": {"height_A": 0.09, "neighbours_A": {"Ir": [1.68], "Ta": [1.9, 1.93]}, "next_atom_beyond_those_A": 2.28, "Voronoi_volume_A3": 9.2, "Bader_charge_e": -0.37}, "top_over_its_two_ends_eV": {"r²SCAN": [0.2, 0.68]}, "top_over_the_lowest_form_eV": {"r²SCAN": 1.18}}, {"hop": 4, "between_forms": ["G", "C"], "atoms_that_move_A": [["H", 2.0]], "H_at_the_top": {"height_A": 0.3, "neighbours_A": {"Ir": [1.64], "Ta": [1.79, 1.81]}, "next_atom_beyond_those_A": 2.44, "Voronoi_volume_A3": 9.6, "Bader_charge_e": -0.47}, "top_over_its_two_ends_eV": {"r²SCAN": [0.27, 0.93]}, "top_over_the_lowest_form_eV": {"r²SCAN": 1.25}}], "lowest_route_along_[-101]": {"hops_in_a_repeat": 8, "repeat_A": {"[-101]": 5.44, "[1-21]": 9.42}, "highest_hop": 4, "migration_barrier_eV": {"r²SCAN": 1.25, "PBEsol": 1.16, "RPBE": 1.14}}, "lowest_route_along_[1-21]": {"hops_in_a_repeat": 8, "repeat_A": {"[-101]": 5.44, "[1-21]": 9.42}, "highest_hop": 4, "migration_barrier_eV": {"r²SCAN": 1.25, "PBEsol": 1.16, "RPBE": 1.14}}}], "result": {"in the perfect crystal": {"carried_in_r²SCAN_by": "H as an interstitial", "activation_energy_eV": {"r²SCAN": 0.3, "PBEsol": 0.43, "RPBE": 0.31}}, "along [-101]": {"carried_in_r²SCAN_by": "H as an interstitial", "activation_energy_eV": {"r²SCAN": 1.25, "PBEsol": 1.16, "RPBE": 1.14}}, "along [1-21]": {"carried_in_r²SCAN_by": "H as an interstitial", "activation_energy_eV": {"r²SCAN": 1.25, "PBEsol": 1.16, "RPBE": 1.14}}, "segregation_energy_eV_negative_if_bound": {"r²SCAN": -1.33, "PBEsol": -1.12, "RPBE": -1.16}, "easiest_top_over_the_lowest_state_in_the_perfect_crystal_eV": {"r²SCAN": -0.08, "PBEsol": 0.04, "RPBE": -0.02}, "easiest_direction_less_the_perfect_crystal_eV": {"r²SCAN": 0.94, "PBEsol": 0.74, "RPBE": 0.83}, "agreement": "The methods agree on the sign. In r²SCAN, PBEsol and RPBE the activation energy is higher along the interface. They span 0.20 eV, or 21% of the largest.", "with_the_segregation_energy_counted": {"about": "That difference plus the segregation energy is the change in the activation energy of the flux of H, while it's dilute and in equilibrium with the perfect crystal. A strongly bound one soon fills its sites, and then gains less.", "easiest_direction_less_the_perfect_crystal_eV": {"r²SCAN": -0.38, "PBEsol": -0.39, "RPBE": -0.33}, "agreement": "The methods agree on the sign. In r²SCAN, PBEsol and RPBE that flux has a lower activation energy along the interface. They span 0.06 eV, or 15% of the largest."}, "log10_rates": {"about": "The common logarithm of (kT/h) exp(−E/kT), per second, with that activation energy as E. The prefactor is assumed, and entropies and correlation are left out, so it may be off by a few powers of ten.", "at_100_C": {"easiest direction": {"r²SCAN": -4.0, "PBEsol": -2.8, "RPBE": -2.5, "spread": 1.5}, "perfect crystal": {"r²SCAN": 8.8, "PBEsol": 7.1, "RPBE": 8.7, "spread": 1.7}}, "at_400_C": {"easiest direction": {"r²SCAN": 3.8, "PBEsol": 4.5, "RPBE": 4.6, "spread": 0.8}, "perfect crystal": {"r²SCAN": 10.9, "PBEsol": 9.9, "RPBE": 10.8, "spread": 1.0}}}}, "structures": {"of": "H as an interstitial, at the interface, relaxed in r²SCAN", "cell_A": [[10.8748, 0.0, 0.0], [-5.4374, 9.4178, 0.0], [-5.4374, 3.1393, 24.319]], "interface_at_z_A": 12.16, "symbols": "Ir Ir Ir Ir Ir Ir Ir Ir Ir Ir Ir Ir Ir Ir Ir Ir N N N N N N N N N N N N N Ta Ta Ta Ta Ta Ta Ta Ta Ta Ta Ta Ta Ta Ir Ir Ir Ir Ir Ir Ir Ir Ir Ir Ir Ir Ir Ir Ir Ir Ir Ir Ir Ir Ir Ir Ir Ir Ir Ir Ir Ir Ir Ir Ir Ir Ir Ir Ir Ir Ir Ir Ir Ir Ir Ir Ir Ir Ir Ir Ir Ir Ir Ir Ir Ir Ir Ir Ir Ir Ir Ir Ir Ir Ir Ir Ir Ir Ir Ir Ir Ir Ir Ir Ir Ir Ir Ir Ir Ir Ir Ir Ir Ir Ta Ta Ta Ta Ta Ta Ta Ta Ta Ta Ta Ta Ta N N N N N N N N N N N N N Ta Ta Ta Ta Ta Ta Ta Ta Ta Ta Ta Ta Ta N N N N N N N N N N N N N Ta Ta Ta Ta Ta Ta Ta Ta Ta Ta Ta Ta Ta H", "lowest_form_A": [[-5.08, 3.49, 24.31], [-6.48, 5.9, 24.12], [-8.05, 8.19, 24.1], [-9.35, 10.52, 24.31], [-2.43, 3.3, 24.31], [-3.69, 5.77, 24.18], [-5.12, 8.14, 24.12], [-6.58, 10.38, 24.18], [0.36, 3.32, 24.12], [-1.06, 5.6, 24.1], [-2.48, 8.16, 24.12], [-3.82, 10.44, 24.12], [3.12, 3.53, 24.1], [1.63, 5.77, 24.04], [0.14, 8.1, 24.12], [-1.15, 10.58, 24.18], [-4.27, 4.31, 20.46], [-6.35, 6.48, 20.42], [3.69, 3.58, 20.42], [2.5, 8.65, 20.42], [1.63, 5.77, 20.4], [0.8, 2.9, 20.42], [0.4, 10.81, 20.46], [-0.44, 7.93, 20.42], [-1.3, 5.08, 20.42], [-7.56, 11.61, 20.46], [-2.55, 10.1, 20.45], [-3.4, 7.22, 20.45], [-5.48, 9.41, 20.45], [-2.58, 3.98, 21.91], [-4.75, 5.97, 21.91], [5.28, 3.02, 21.91], [-6.69, 8.13, 21.9], [3.24, 5.23, 21.88], [-3.04, 11.8, 21.9], [-8.69, 10.31, 21.91], [1.29, 7.44, 21.88], [0.36, 4.65, 21.88], [-5.88, 11.2, 21.91], [-0.79, 9.56, 21.91], [-1.69, 6.8, 21.9], [-3.81, 8.91, 21.89], [-3.81, 8.91, 2.2], [0.28, 1.9, 2.13], [-1.12, 4.22, 2.1], [-2.5, 6.54, 2.13], [-1.05, 8.87, 2.14], [3.03, 1.81, 2.13], [1.65, 4.2, 2.09], [0.26, 6.54, 2.09], [1.66, 8.93, 2.1], [5.73, 1.82, 2.09], [4.35, 4.17, 2.1], [2.98, 6.58, 2.08], [4.36, 8.96, 2.13], [8.43, 1.88, 2.09], [7.04, 4.19, 2.1], [5.65, 6.54, 2.13], [-2.44, 8.12, 4.36], [1.63, 1.07, 4.36], [0.27, 3.44, 4.32], [-1.09, 5.78, 4.32], [0.29, 8.11, 4.32], [4.36, 1.05, 4.33], [2.98, 3.42, 4.32], [1.63, 5.77, 4.3], [2.99, 8.12, 4.32], [7.08, 1.06, 4.31], [5.7, 3.41, 4.31], [4.32, 5.76, 4.32], [-5.18, 8.12, 4.36], [-1.08, 1.08, 4.33], [-2.45, 3.43, 4.31], [-3.83, 5.76, 4.33], [-1.07, 7.34, 6.55], [-2.45, 9.7, 6.54], [1.61, 2.65, 6.55], [0.28, 4.99, 6.56], [1.63, 7.33, 6.56], [0.27, 9.7, 6.52], [4.33, 2.65, 6.52], [2.98, 4.99, 6.56], [4.34, 7.32, 6.55], [2.98, 9.67, 6.52], [7.07, 2.63, 6.5], [5.71, 4.99, 6.52], [-3.8, 7.34, 6.54], [-5.18, 9.69, 6.55], [-1.09, 2.63, 6.53], [-2.42, 5.0, 6.52], [0.26, 6.55, 8.79], [-1.11, 8.94, 8.77], [2.96, 1.86, 8.74], [1.64, 4.2, 8.79], [2.98, 6.57, 8.79], [1.59, 8.89, 8.74], [5.67, 1.88, 8.69], [4.35, 4.24, 8.74], [5.75, 6.56, 8.76], [4.35, 8.88, 8.74], [8.41, 1.8, 8.69], [7.11, 4.21, 8.69], [-2.42, 6.57, 8.74], [-3.81, 8.91, 8.74], [0.25, 1.81, 8.76], [-1.06, 4.17, 8.74], [1.63, 5.77, 11.18], [0.18, 8.1, 11.06], [-1.12, 10.59, 11.01], [3.09, 3.53, 11.11], [4.37, 5.86, 11.06], [2.84, 8.16, 11.11], [1.54, 10.49, 10.85], [5.76, 3.48, 10.85], [-3.7, 5.73, 11.01], [-5.14, 8.1, 11.05], [-6.62, 10.4, 11.01], [-2.42, 3.33, 10.85], [-1.05, 5.62, 11.11], [-2.45, 8.16, 11.05], [-3.84, 10.46, 11.05], [0.34, 3.35, 11.06], [-2.54, 4.02, 13.28], [-4.73, 5.97, 13.29], [5.23, 3.04, 13.28], [4.2, 8.12, 13.29], [3.24, 5.23, 13.33], [2.38, 2.36, 13.29], [2.19, 10.26, 13.28], [1.29, 7.44, 13.33], [0.35, 4.65, 13.33], [-0.46, 1.76, 13.29], [-0.8, 9.58, 13.29], [-1.7, 6.83, 13.29], [-3.81, 8.91, 13.28], [-4.26, 4.34, 14.76], [4.53, 6.48, 14.78], [3.69, 3.58, 14.77], [2.5, 8.66, 14.77], [1.63, 5.77, 14.8], [0.79, 2.9, 14.78], [0.37, 10.8, 14.76], [-0.44, 7.93, 14.78], [-1.3, 5.08, 14.77], [-2.1, 2.17, 14.76], [-2.55, 10.11, 14.74], [-3.4, 7.22, 14.74], [-5.47, 9.4, 14.74], [-2.56, 3.85, 16.16], [-4.66, 6.01, 16.17], [5.39, 3.1, 16.16], [-6.73, 8.19, 16.17], [3.3, 5.28, 16.18], [2.46, 2.38, 16.17], [2.06, 10.36, 16.16], [1.22, 7.46, 16.18], [0.37, 4.57, 16.18], [-5.9, 11.09, 16.17], [-0.88, 9.63, 16.17], [-1.72, 6.74, 16.17], [-3.81, 8.91, 16.16], [-4.24, 4.32, 17.6], [-6.32, 6.5, 17.6], [3.72, 3.58, 17.6], [2.48, 8.68, 17.6], [1.63, 5.77, 17.6], [0.79, 2.87, 17.6], [0.38, 10.84, 17.6], [-0.46, 7.94, 17.6], [-1.31, 5.05, 17.6], [-7.58, 11.58, 17.6], [-2.55, 10.11, 17.6], [-3.4, 7.22, 17.6], [-5.48, 9.4, 17.6], [-2.56, 3.85, 19.04], [-4.66, 6.01, 19.03], [5.39, 3.1, 19.04], [-6.73, 8.19, 19.03], [3.3, 5.28, 19.02], [-2.97, 11.8, 19.03], [-8.82, 10.36, 19.04], [1.22, 7.46, 19.02], [0.37, 4.57, 19.02], [-5.9, 11.1, 19.03], [-0.87, 9.63, 19.03], [-1.73, 6.74, 19.03], [-3.81, 8.91, 19.03], [1.63, 12.05, 13.07]], "top_of_the_easiest_route_A": [[-5.08, 3.49, 24.31], [-6.48, 5.9, 24.12], [-8.05, 8.19, 24.1], [-9.35, 10.52, 24.31], [-2.43, 3.3, 24.31], [-3.69, 5.77, 24.18], [-5.12, 8.14, 24.12], [-6.58, 10.38, 24.18], [0.36, 3.32, 24.12], [-1.06, 5.6, 24.1], [-2.48, 8.16, 24.12], [-3.82, 10.44, 24.12], [3.12, 3.53, 24.1], [1.63, 5.77, 24.04], [0.14, 8.1, 24.12], [-1.15, 10.58, 24.18], [-4.27, 4.31, 20.46], [-6.35, 6.48, 20.42], [3.69, 3.58, 20.42], [2.5, 8.65, 20.42], [1.63, 5.77, 20.4], [0.8, 2.9, 20.42], [0.4, 10.81, 20.46], [-0.44, 7.93, 20.42], [-1.3, 5.08, 20.42], [-7.56, 11.61, 20.46], [-2.55, 10.1, 20.45], [-3.4, 7.22, 20.45], [-5.48, 9.41, 20.45], [-2.58, 3.98, 21.91], [-4.75, 5.97, 21.91], [5.28, 3.02, 21.91], [-6.69, 8.13, 21.9], [3.24, 5.23, 21.88], [-3.04, 11.8, 21.9], [-8.69, 10.31, 21.91], [1.29, 7.44, 21.88], [0.36, 4.65, 21.88], [-5.88, 11.2, 21.91], [-0.79, 9.56, 21.91], [-1.69, 6.8, 21.9], [-3.81, 8.91, 21.89], [-3.82, 8.91, 2.2], [0.27, 1.9, 2.13], [-1.13, 4.21, 2.1], [-2.51, 6.54, 2.12], [-1.06, 8.86, 2.13], [3.02, 1.8, 2.13], [1.64, 4.2, 2.09], [0.25, 6.53, 2.08], [1.65, 8.92, 2.1], [5.72, 1.82, 2.09], [4.34, 4.16, 2.1], [2.97, 6.57, 2.09], [4.35, 8.96, 2.13], [8.42, 1.87, 2.09], [7.02, 4.18, 2.09], [5.64, 6.54, 2.13], [-2.45, 8.11, 4.34], [1.61, 1.07, 4.35], [0.25, 3.43, 4.32], [-1.11, 5.77, 4.31], [0.27, 8.1, 4.32], [4.35, 1.04, 4.32], [2.97, 3.41, 4.32], [1.61, 5.76, 4.3], [2.97, 8.12, 4.32], [7.06, 1.05, 4.31], [5.68, 3.4, 4.31], [4.31, 5.76, 4.31], [-5.19, 8.11, 4.35], [-1.1, 1.08, 4.33], [-2.47, 3.42, 4.31], [-3.84, 5.76, 4.32], [-1.09, 7.34, 6.54], [-2.47, 9.69, 6.53], [1.59, 2.64, 6.54], [0.25, 4.98, 6.55], [1.6, 7.33, 6.56], [0.25, 9.69, 6.53], [4.31, 2.64, 6.52], [2.96, 4.99, 6.54], [4.32, 7.32, 6.55], [2.96, 9.66, 6.53], [7.05, 2.62, 6.5], [5.69, 4.98, 6.51], [-3.82, 7.33, 6.54], [-5.2, 9.68, 6.54], [-1.12, 2.62, 6.53], [-2.45, 4.99, 6.52], [0.24, 6.53, 8.78], [-1.14, 8.93, 8.76], [2.93, 1.85, 8.71], [1.59, 4.2, 8.74], [2.96, 6.57, 8.8], [1.56, 8.89, 8.75], [5.64, 1.87, 8.7], [4.34, 4.25, 8.72], [5.73, 6.55, 8.76], [4.33, 8.87, 8.74], [8.38, 1.78, 8.7], [7.08, 4.2, 8.69], [-2.45, 6.56, 8.74], [-3.83, 8.9, 8.74], [0.22, 1.8, 8.76], [-1.1, 4.16, 8.75], [1.6, 5.77, 11.19], [0.15, 8.07, 11.09], [-1.16, 10.58, 10.99], [2.99, 3.46, 10.85], [4.34, 5.85, 11.06], [2.82, 8.15, 11.09], [1.49, 10.48, 10.89], [5.72, 3.48, 10.88], [-3.72, 5.72, 10.99], [-5.16, 8.09, 11.05], [-6.64, 10.39, 11.01], [-2.46, 3.31, 10.87], [-1.07, 5.61, 11.1], [-2.47, 8.14, 11.05], [-3.87, 10.44, 11.05], [0.3, 3.34, 11.08], [-2.56, 3.98, 13.29], [-4.71, 5.99, 13.29], [5.39, 3.02, 13.31], [4.2, 8.16, 13.29], [3.29, 5.3, 13.36], [2.4, 2.3, 13.32], [2.2, 10.34, 13.3], [1.31, 7.45, 13.33], [0.36, 4.66, 13.33], [-0.43, 1.76, 13.29], [-0.77, 9.58, 13.29], [-1.68, 6.82, 13.3], [-3.8, 8.9, 13.28], [-4.24, 4.32, 14.74], [4.54, 6.5, 14.78], [3.74, 3.58, 14.78], [2.51, 8.67, 14.78], [1.64, 5.78, 14.8], [0.81, 2.9, 14.78], [0.42, 10.81, 14.75], [-0.42, 7.94, 14.78], [-1.28, 5.09, 14.78], [-2.1, 2.19, 14.75], [-2.54, 10.1, 14.74], [-3.39, 7.23, 14.74], [-5.46, 9.41, 14.74], [-2.55, 3.85, 16.16], [-4.64, 6.01, 16.17], [5.41, 3.11, 16.17], [-6.72, 8.2, 16.17], [3.31, 5.28, 16.19], [2.48, 2.39, 16.17], [2.07, 10.37, 16.17], [1.23, 7.47, 16.18], [0.38, 4.57, 16.18], [-5.88, 11.1, 16.17], [-0.86, 9.63, 16.17], [-1.71, 6.74, 16.17], [-3.8, 8.91, 16.16], [-4.22, 4.32, 17.6], [-6.31, 6.5, 17.6], [3.73, 3.59, 17.6], [2.48, 8.68, 17.6], [1.64, 5.77, 17.6], [0.8, 2.88, 17.6], [0.39, 10.84, 17.6], [-0.46, 7.95, 17.6], [-1.3, 5.06, 17.6], [-7.56, 11.58, 17.6], [-2.54, 10.11, 17.6], [-3.39, 7.22, 17.6], [-5.47, 9.4, 17.6], [-2.56, 3.85, 19.04], [-4.65, 6.01, 19.04], [5.4, 3.1, 19.04], [-6.73, 8.19, 19.03], [3.3, 5.28, 19.02], [-2.97, 11.8, 19.03], [-8.81, 10.37, 19.04], [1.22, 7.46, 19.02], [0.37, 4.57, 19.02], [-5.89, 11.1, 19.04], [-0.87, 9.63, 19.04], [-1.72, 6.74, 19.03], [-3.8, 8.91, 19.04], [3.0, 3.76, 12.46]]}, "run_times": ["search for forms and paths on the learned potential PET-MAD, 19 runs (108 to 188 atoms): 1 to 1,464 s each on 8 vCPUs (AMD EPYC, AMD EPYC 9755, Intel Xeon).", "search for forms and paths on the learned potential PET-MAD, 2 runs (187 to 188 atoms): 30 to 4,097 s each on 16 vCPUs (AMD EPYC, AMD EPYC 9755).", "r²SCAN relaxations of forms, paths and saddles in the DFT code, 35 runs (187 to 188 atoms): 157 to 3,220 s each on 16 vCPUs (AMD EPYC, AMD EPYC 9755, Intel Xeon, Intel Xeon 6975P-C, Intel Xeon Platinum 8375C).", "force constants on the learned potential PET-MAD, from which DFT's optimiser starts (187 atoms): 70 s on 8 vCPUs (AMD EPYC 9755).", "r²SCAN relaxations of forms, paths and saddles in the DFT code (187 atoms): 24 s on one H100.", "r²SCAN single point, with a search for lower electronic states, in the DFT code, 14 runs (187 to 188 atoms): 104 to 144 s each on one H100.", "PBEsol stresses of the perfect crystal, for its lattice, in the DFT code (1 atoms): 5 s on 16 vCPUs (AMD EPYC).", "PBEsol single point, with a search for lower electronic states, in the DFT code, 7 runs (108 to 188 atoms): 21 to 69 s each on one H100.", "RPBE stresses of the perfect crystal, for its lattice, in the DFT code (1 atoms): 5 s on 16 vCPUs (AMD EPYC).", "RPBE single point, with a search for lower electronic states, in the DFT code, 6 runs (108 to 188 atoms): 25 to 67 s each on one H100.", "r²SCAN single point, with a search for lower electronic states, in the DFT code, 2 runs (108 to 187 atoms): 49 to 92 s each on one H200.", "PBEsol single point, with a search for lower electronic states, in the DFT code, 2 runs (108 to 187 atoms): 20 to 44 s each on one H200.", "RPBE single point, with a search for lower electronic states, in the DFT code, 2 runs (108 to 187 atoms): 27 to 47 s each on one H200.", "r²SCAN relaxations of forms, paths and saddles in the DFT code, 4 runs (108 to 109 atoms): 270 to 556 s each on 8 vCPUs (AMD EPYC, Intel Xeon).", "r²SCAN single point, with a search for lower electronic states, in the DFT code, 4 runs (108 to 109 atoms): 322 to 1,047 s each on 16 vCPUs (AMD EPYC, Intel Xeon).", "PBEsol single point, with a search for lower electronic states, in the DFT code (109 atoms): 153 s on 16 vCPUs (Intel Xeon 6975P-C).", "RPBE single point, with a search for lower electronic states, in the DFT code, 2 runs (109 atoms): 150 to 152 s each on 16 vCPUs (Intel Xeon 6975P-C)."]}